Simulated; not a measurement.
{"formula": "Ta15Ru", "space_group": "Pm-3m", "property": "orbital make-up of the electronic states", "method": {"name": "r²SCAN, with Löwdin's projections of the states", "program": "our DFT code", "known_error": "In our tests on 61 crystals, our DFT code and VASP agreed within 0.05 eV on a centre and 1 point on a share nine times in ten, but another choice of orbitals often changes a share by 10 to 60% of itself, and typically moves a centre by 0.1 eV, or by 0.3 for an early metal's d and 0.7 for a metal's p."}, "notes": ["Our DFT code projects the states on free atoms' orbitals, made orthogonal by Löwdin's method, and our own script averages over energy, so counts and shares are approximate.", "A shell's centre is the mean energy of the middle 80% of its filled states, over all its element's atoms, and its marks are the means around their 10% and 90% points. Its count includes its share of the bonds, so a formally empty shell has one too.", "Energies are from the Fermi level, and states are counted down to −12 eV, or −17 for Ta 5d. A shell may have gaps between its marks, so its centre is a mean and needn't be a level. Weight in a distant band can pull a mark far out, and the centre too.", "Densities of states are of both spins, and are converged to about 5%, except beside narrow peaks and in dips. Those at the Fermi level are averaged over about 0.1 eV, so beside a steep edge they take in its tail.", "The rest of the states lies in shells that aren't named, such as most elements' outer s, or in no orbital, as between the atoms. Most metals' empty p shells aren't projected on, so their neighbours' counts and shares take in part of that weight.", "These states are calculated without spin–orbit coupling, which would split Ta 5d."], "values": {"filled_shells": {"Ta 5d": {"electrons_per_atom": 4.0, "centre_eV": -1.8, "lower_mark_eV": -3.9, "upper_mark_eV": -0.3}, "Ru 4d": {"electrons_per_atom": 7.2, "centre_eV": -2.7, "lower_mark_eV": -4.1, "upper_mark_eV": -1.1}}, "states_at_the_fermi_level_per_eV_per_atom": 1.11, "mean_states_per_eV_per_atom_in_ranges_from_the_fermi_level": {"−1.5 to 0 eV": 1.4, "−0.3 to 0 eV": 1.39, "0 to 0.3 eV": 0.94, "0 to 1.5 eV": 0.56}, "shares_at_the_fermi_level_percent": {"Ta 5d": 82, "Ru 4d": 3, "the rest": 15}, "states_at_the_fermi_level_per_eV_per_atom_of_its_element": {"Ta 5d": 0.98, "Ru 4d": 0.59}}, "structure": {"cell": {"a": 6.566}, "sites": [["Ta", "1a", 0, 0, 0], ["Ta", "3c", 0, 0.5, 0.5], ["Ta", "3d", 0.5, 0, 0], ["Ta", "8g", 0.2537, 0.2537, 0.2537], ["Ru", "1b", 0.5, 0.5, 0.5]], "relaxed_in": "r²SCAN", "starting_structure": "a guess, made by putting other elements into another crystal's structure, and relaxing or resizing it with learned potentials"}, "ground_state": {"method": "r²SCAN", "program": "our DFT code", "energy_above_hull_meV_per_atom": 18, "magnetic_order": "none"}, "notes_on_the_results": {"notes": ["Within 1.5 eV of the Fermi level the density of states, per eV and atom and averaged over about 0.1 eV, is highest (1.68) at −0.40 eV. It stays above half of that from −2.28 to +0.23 eV, which reaches beyond those 1.5 eV. Within 1.5 eV of the Fermi level it is lowest (0.36) at +1.30 eV."]}, "run_times": {"this_property": ["Our DFT code, r²SCAN single point with density of states (16 atoms, 6×6×6 k-mesh, 10×10×10 k-mesh for the density of states): 15 s on 16 vCPUs (AMD EPYC)."]}}